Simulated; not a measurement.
{"step": "MoO(OH)Br2* → MoO2Br2* + H*", "face": "β-Mo₂N(001)", "method": "r²SCAN+rVV10 single points in two plane-wave PAW programs, our DFT code and VASP 6.6.1 (at 600 eV, mostly on its GW or hard potentials, with real-space projectors and from a rough start in RPBE), on a saddle and the minima on its two sides, as rev-vdW-DF2 made them from a learned potential's path. They share the slab of 108 atoms, the k-mesh and the smearing. Both values are without spin, so that they can be compared. rev-vdW-DF2 found no moment at the saddle, though r²SCAN may have a lower, magnetic state. The minima needn't be the lowest states of the reactants and products, and a star marks what is adsorbed. This tests the programs, and says nothing of the functional's own error.", "bonded": {"before": "Mo to 4 Mo; Br to 1 Mo (×2); O to 1 Mo (×2)", "top": "Mo to 4 Mo; Br to 1 Mo (×2); O to 1 Mo (×2); H to 1 Mo and 1 N", "after": "Mo to 4 Mo; Br to 1 Mo (×2); O to 1 Mo (×2); H to 1 N"}, "top_above_the_minimum_before_it_eV": {"our DFT code": 0.942, "VASP": 0.941, "difference": "0.001 eV, 0.1% of their mean size"}, "top_above_the_minimum_after_it_eV": {"our DFT code": 0.732, "VASP": 0.729, "difference": "0.003 eV, 0.4% of their mean size"}, "run_times": ["r²SCAN+rVV10 single point on a slab in our DFT code, with a search for lower electronic states, 3 runs (114 atoms): 174 to 624 s each on 16 vCPUs (AMD EPYC, Intel Xeon)."]}